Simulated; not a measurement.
{"formula": "LuSc2Pd4Si4", "space_group": "Immm", "property": "orbital make-up of the electronic states", "method": {"name": "r²SCAN, with Löwdin's projections of the states", "program": "our DFT code", "known_error": "In our tests on 61 crystals, our DFT code and VASP agreed within 0.05 eV on a centre and 1 point on a share nine times in ten, but another choice of orbitals often changes a share by 10 to 60% of itself, and typically moves a centre by 0.1 eV, or by 0.3 for an early metal's d and 0.7 for a metal's p."}, "notes": ["Our DFT code projects the states on free atoms' orbitals, made orthogonal by Löwdin's method, and our own script averages over energy, so counts and shares are approximate.", "A shell's centre is the mean energy of the middle 80% of its filled states, over all its element's atoms, and its marks are the means around their 10% and 90% points. Its count includes its share of the bonds, so a formally empty shell has one too.", "Energies are from the Fermi level, and states are counted down to −12 eV, or −17 for Lu 5d, Sc 3d and Si 3p. A shell may have gaps between its marks, so its centre is a mean and needn't be a level. Weight in a distant band can pull a mark far out, and the centre too.", "Densities of states are of both spins, and are converged to about 5%, except beside narrow peaks and in dips. Those at the Fermi level are averaged over about 0.1 eV, so beside a steep edge they take in its tail.", "The rest of the states lies in shells that aren't named, such as most elements' outer s, or in no orbital, as between the atoms. Most metals' empty p shells aren't projected on, so their neighbours' counts and shares take in part of that weight.", "The d shells of Lu and Sc are wide enough to take in part of the neighbours' states, so their weight in the filled states and at the Fermi level can be too high.", "r²SCAN puts Lu's filled 4f levels too high, so their centre is too shallow.", "These states are calculated without spin–orbit coupling, which would split Lu 4f."], "structure": {"cell": {"a": 3.97, "b": 6.895, "c": 13.16}, "sites": [["Lu", "2a", 0, 0, 0], ["Sc", "4j", 0.5, 0, 0.3782], ["Pd", "8l", 0, 0.299, 0.3265], ["Si", "4h", 0, 0.1775, 0.5], ["Si", "4i", 0, 0, 0.2235]], "relaxed_in": "r²SCAN", "starting_structure": "a guess, made by putting other elements into another crystal's structure, and relaxing or resizing it with learned potentials"}, "values": {"filled_shells": {"Lu 5d": {"electrons_per_atom": 2.2, "centre_eV": -2.9, "lower_mark_eV": -7.9, "upper_mark_eV": -0.4}, "Lu 4f": {"electrons_per_atom": 14.0, "centre_eV": -5.32, "lower_mark_eV": -5.4, "upper_mark_eV": -5.2}, "Sc 3d": {"electrons_per_atom": 1.9, "centre_eV": -2.36, "lower_mark_eV": -6.8, "upper_mark_eV": -0.4}, "Pd 4d": {"electrons_per_atom": 9.2, "centre_eV": -4.11, "lower_mark_eV": -5.8, "upper_mark_eV": -2.3}, "Si 3p": {"electrons_per_atom": 3.1, "centre_eV": -3.49, "lower_mark_eV": -6.2, "upper_mark_eV": -0.7}}, "states_at_the_fermi_level_per_eV_per_atom": 0.46, "mean_states_per_eV_per_atom_in_ranges_from_the_fermi_level": {"−1.5 to 0 eV": 0.44, "−0.3 to 0 eV": 0.35, "0 to 0.3 eV": 0.54, "0 to 1.5 eV": 0.39}, "shares_at_the_fermi_level_percent": {"Si 3p": 30, "Sc 3d": 26, "Pd 4d": 22, "Lu 5d": 15, "the rest": 7}, "states_at_the_fermi_level_per_eV_per_atom_of_its_element": {"Lu 5d": 0.76, "Lu 4f": 0.002, "Sc 3d": 0.65, "Pd 4d": 0.28, "Si 3p": 0.38}}, "ground_state": {"method": "r²SCAN", "program": "our DFT code", "energy_above_hull_meV_per_atom": 0, "magnetic_order": "none"}, "notes_on_the_results": {"notes": ["Within 1.5 eV of the Fermi level the density of states, per eV and atom and averaged over about 0.1 eV, is highest (0.70) at the upper end of that range. Within 1.5 eV of the Fermi level it is lowest (0.22) at +1.05 eV."]}, "run_times": {"this_property": ["Our DFT code, r²SCAN single point with density of states (11 atoms, 9×9×9 k-mesh, 17×17×17 k-mesh for the density of states): 82 s on 16 vCPUs (Intel Xeon)."]}}